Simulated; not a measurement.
{"material": "P6₃mc InN(10-10) on Cmcm InVO₄(011)", "family": "junctions of semiconductors and insulators", "design": {"substrate": "InVO4", "film": "InN", "fit": 1}, "method": "One abrupt interface between two stoichiometric slabs in vacuum, at 0 K, with the film strained to the substrate. Indices are on the axes of each space group's standard setting. Each crystal was relaxed beforehand in r²SCAN+rVV10 in VASP. The learned potential PET-MAD ranked its faces and endings, and with D3 chose the arrangement, and but for magnetic metals and some other magnets set the film's thinning and inner displacements and each slab's far face, which DFT holds as they are. r²SCAN+rVV10 in our DFT code (PAW, 480 eV, dipole correction) relaxed up to 6 Å on each side of the interface, and the same atoms of each slab alone, for up to three pairs of endings. The values are those of the pair with the highest work of separation less the cost of its two cuts, which is the potential's less what the bare slabs gain in DFT. Band edges are those of the unstrained bulk crystals in HSE06, plus any spin–orbit shift from r²SCAN in VASP, lined up by the atoms' potentials in each slab's middle, and followed to the interface along any field there.", "check_against_measurements": {"summary": "The valence offsets were compared with published measurements on 103 pairs, whatever face was measured, and the conduction offsets on 40, many of them derived from measured gaps. They were 0.91 and 0.93 eV off (root mean square). Half of the valence offsets were within 0.38 eV, but 19 missed by over 1 eV, and the worst by 3.9 eV. Sorted afterwards, those with a face that is said to be made neutral by a partly filled plane, or with a warning of a field, did no better than predicting no change, and those with a gap of over 6 eV were about 1.2 eV off. The work and the dipole are unchecked. About a fifth of the library was added after this comparison: most of its magnets, ordered alloys and semimetals, every crystal of over 24 atoms, and those with Pr, Nd or a noble gas.", "properties": {"valence offset": {"bar": "missed, with a mean error in a change of 0.92 eV, against a bar of 0.35 and 1.76 for predicting no change", "least_change_taken_as_resolved": "0.95 eV"}, "conduction offset": {"bar": "missed, with a mean error in a change of 0.70 eV, against a bar of 0.35 and 1.42 for predicting no change", "least_change_taken_as_resolved": "0.95 eV"}}}, "warnings": ["Nothing tests how far the two crystals would react in time, or whether this interface could be grown. Other faces, endings or oxygen contents can give very different values."], "caution": "Some of these results are doubtful; see the notes after them.", "substrate": {"formula": "InVO4", "space_group": "Cmcm", "lattice_lengths_A": [5.751, 8.446, 6.621], "face": "(011)", "cells_in_the_ending": 1, "outer_planes_before_relaxing": "O₄, V at 0.6 Å, In₂ at 1.2 Å, V at 1.8 Å (the cut goes through a plane of O₆, and leaves it partly filled, with O₄)", "on_the_relaxed_bare_face": "each element's outermost atom lies at a depth of 0.0 Å for O, 0.6 Å for V and 1.3 Å for In", "hse06_gap_eV": 4.65, "r2scan_rvv10_gap_without_spin_orbit_coupling_eV": 3.53, "spin_orbit_coupling_included": true, "bare_ionisation_energy_eV": 9.04, "bare_electron_affinity_eV": 4.39}, "film": {"formula": "InN", "space_group": "P6_3mc", "lattice_lengths_A": [3.54, 3.54, 5.723], "face": "(10-10)", "cells_in_the_ending": 1, "outer_planes_before_relaxing": "InN, InN at 1.0 Å", "on_the_relaxed_bare_face": "each element's outermost atom lies at a depth of 0.0 Å for N and 0.3 Å for In", "note": "The lattice lengths are the unstrained crystal's, and the bare levels the strained film's.", "hse06_gap_eV": 0.68, "r2scan_rvv10_gap_without_spin_orbit_coupling_eV": 0.04, "spin_orbit_coupling_included": true, "bare_ionisation_energy_eV": 5.87, "bare_electron_affinity_eV": 5.19}, "fit": "3 cells of InN(10-10) on 1 of InVO₄(011), with [0001] along [100], in 61.7 Å² and 180 atoms; the film is strained by +1.0% and +0.5% in the plane and −0.7% along its normal", "values": {"valence_offset_eV": 3.07, "conduction_offset_eV": -0.9, "work_of_separation_J_per_m2": 0.98, "shortest_distance_across_A": 2.2, "interface_dipole_eV": -0.1, "alignment": "straddling (type I), with the lower conduction edge in InN and the higher valence edge in InN"}, "standard_errors": {}, "definitions": {"valence_offset_eV": "The film's valence edge less the substrate's.", "conduction_offset_eV": "The film's conduction edge less the substrate's.", "work_of_separation_J_per_m2": "The energy to part the interface into two relaxed slabs, with the film still strained.", "shortest_distance_across_A": "The shortest distance between an atom of the substrate and one of the film.", "interface_dipole_eV": "How far joining raises the film's levels against the substrate's, from where a common vacuum level puts them."}, "search": ["the learned potential PET-MAD, with D3's dispersion, relaxed 32 placings, and has a work of separation of 0.89 J/m² for this one", "InVO₄ ends, before relaxing and in one cell of its face, in O₄, V at 0.6 Å, In₂ at 1.2 Å, V at 1.8 Å (the cut goes through a plane of O₆, and leaves it partly filled, with O₄)", "InN ends, before relaxing and in one cell of its face, in InN, InN at 1.0 Å"], "other_endings": [], "bonding": "shortest distance across 2.20 Å (N–In, the film's atom first); contacts within 1.17 times their covalent radii and 0.7 Å of both atoms' shortest: N–In 1.6 per nm² at 2.20 Å, In–O 4.9 per nm² at 2.21–2.42 Å", "structure": {"cell_A": [[5.751, 0.0, 0.0], [0.0, 10.732, 0.0], [0.0, 0.0, 56.0]], "symbols": "O O O O V In In V O O O O O O O O V In In V O O O O O O O O V In In V O O O O O O O O V In In V O O O O O O O O V In In V O O O O O O O O V In In V O O O O O O O O V In In V O O O O In N In N In N In N In N In N In N In N In N In N In N In N In N In N In N In N In N In N In N In N In N In N In N In N In N In N In N In N In N In N In N In N In N In N In N In N In N In N In N In N In N In N In N In N In N In N In N In N", "substrate_atoms": 84, "positions_from_the_learned_potential_A": [[4.36, 2.77, 7.19], [1.38, 2.78, 7.19], [0.0, 0.24, 7.09], [5.75, 5.44, 7.01], [5.75, 1.93, 7.68], [2.87, 3.68, 8.28], [0.0, 9.44, 8.34], [5.75, 5.78, 8.55], [5.75, 1.92, 9.36], [5.74, 7.51, 8.73], [1.52, 5.1, 9.26], [4.23, 5.1, 9.26], [1.41, 10.14, 9.78], [4.34, 10.14, 9.78], [2.87, 7.79, 9.82], [2.87, 2.27, 9.87], [2.88, 9.35, 10.36], [5.75, 0.58, 10.95], [2.87, 5.9, 10.79], [2.87, 2.47, 11.51], [2.88, 9.43, 12.02], [2.87, 4.08, 11.88], [4.34, 1.71, 12.13], [1.4, 1.71, 12.13], [4.27, 6.75, 12.3], [1.48, 6.75, 12.3], [0.0, 4.41, 12.45], [0.0, 9.78, 12.44], [0.0, 5.99, 12.93], [2.88, 7.93, 13.52], [0.0, 2.56, 13.52], [0.0, 9.87, 14.1], [0.0, 6.09, 14.59], [0.0, 0.72, 14.6], [1.48, 9.09, 14.7], [4.28, 9.09, 14.7], [1.4, 3.44, 14.93], [4.35, 3.44, 14.93], [2.88, 1.08, 15.04], [2.88, 6.44, 15.04], [2.88, 2.67, 15.53], [0.0, 4.61, 16.12], [2.88, 9.97, 16.12], [2.88, 6.54, 16.71], [2.88, 2.77, 17.2], [2.88, 8.13, 17.2], [4.35, 5.77, 17.31], [1.4, 5.77, 17.31], [4.28, 0.12, 17.54], [1.48, 0.12, 17.54], [0.0, 8.49, 17.65], [0.0, 3.12, 17.65], [0.0, 10.08, 18.14], [2.88, 1.28, 18.73], [0.0, 6.65, 18.73], [0.0, 3.22, 19.31], [0.02, 10.22, 19.81], [0.0, 4.8, 19.81], [1.47, 2.44, 19.95], [4.28, 2.44, 19.96], [1.44, 7.45, 20.16], [4.33, 7.46, 20.18], [2.89, 5.06, 20.28], [2.89, 10.52, 20.25], [2.88, 6.64, 20.82], [0.03, 8.68, 21.19], [2.87, 3.31, 21.4], [2.93, 10.62, 21.9], [2.84, 6.58, 22.47], [2.83, 1.45, 22.44], [4.47, 9.94, 22.43], [1.48, 9.77, 22.51], [4.21, 3.97, 23.05], [1.44, 3.91, 22.98], [5.57, 1.79, 24.42], [5.69, 7.25, 22.68], [5.7, 3.47, 23.79], [2.72, 5.32, 24.36], [0.14, 10.67, 23.8], [5.68, 7.41, 24.33], [0.08, 4.31, 25.17], [5.55, 9.07, 24.99], [1.35, 6.8, 24.94], [4.39, 6.52, 24.98], [1.78, 8.69, 48.72], [5.51, 8.69, 48.99], [4.84, 6.9, 48.09], [2.67, 6.9, 48.02], [1.93, 10.48, 45.92], [5.52, 10.48, 45.97], [4.84, 8.69, 44.98], [2.66, 8.69, 44.98], [1.95, 8.7, 42.94], [5.52, 8.7, 42.93], [4.82, 6.91, 41.93], [2.65, 6.91, 41.93], [1.95, 10.48, 39.89], [5.52, 10.48, 39.88], [4.82, 8.69, 38.88], [2.65, 8.7, 38.89], [1.95, 8.7, 36.84], [5.52, 8.7, 36.84], [4.82, 6.91, 35.83], [2.65, 6.91, 35.84], [1.95, 10.48, 33.8], [5.52, 10.48, 33.79], [4.82, 8.69, 32.79], [2.65, 8.7, 32.8], [1.98, 8.67, 30.71], [5.54, 8.7, 30.76], [4.83, 6.9, 29.81], [2.66, 6.86, 29.7], [1.98, 10.5, 27.68], [5.57, 10.56, 27.75], [4.74, 8.74, 27.02], [2.69, 8.71, 26.89], [1.78, 1.54, 48.72], [5.51, 1.54, 48.99], [4.84, 10.48, 48.09], [2.67, 10.48, 48.02], [1.93, 3.33, 45.92], [5.52, 3.33, 45.97], [4.84, 1.54, 44.98], [2.66, 1.54, 44.98], [1.95, 1.54, 42.94], [5.52, 1.54, 42.93], [4.82, 10.48, 41.93], [2.65, 10.49, 41.93], [1.95, 3.33, 39.89], [5.52, 3.33, 39.88], [4.82, 1.54, 38.88], [2.65, 1.54, 38.89], [1.95, 1.54, 36.84], [5.52, 1.54, 36.84], [4.82, 10.48, 35.83], [2.65, 10.49, 35.84], [1.95, 3.33, 33.8], [5.52, 3.33, 33.79], [4.82, 1.54, 32.79], [2.65, 1.54, 32.8], [1.96, 1.55, 30.74], [5.54, 1.55, 30.78], [4.83, 10.51, 29.8], [2.66, 10.5, 29.79], [1.96, 3.26, 27.6], [5.56, 3.33, 27.79], [4.71, 1.59, 26.9], [2.66, 1.5, 26.66], [1.78, 5.12, 48.72], [5.51, 5.11, 48.99], [4.84, 3.33, 48.09], [2.67, 3.33, 48.02], [1.93, 6.91, 45.92], [5.52, 6.9, 45.97], [4.84, 5.12, 44.98], [2.66, 5.12, 44.98], [1.95, 5.12, 42.94], [5.52, 5.12, 42.93], [4.82, 3.33, 41.93], [2.65, 3.33, 41.93], [1.95, 6.91, 39.89], [5.52, 6.91, 39.88], [4.82, 5.12, 38.88], [2.65, 5.12, 38.89], [1.95, 5.12, 36.84], [5.52, 5.12, 36.84], [4.82, 3.33, 35.83], [2.65, 3.33, 35.84], [1.95, 6.91, 33.8], [5.52, 6.91, 33.79], [4.82, 5.12, 32.79], [2.65, 5.12, 32.8], [1.96, 5.11, 30.73], [5.54, 5.11, 30.77], [4.82, 3.33, 29.81], [2.65, 3.33, 29.71], [1.99, 6.87, 27.54], [5.6, 6.92, 27.79], [4.81, 5.16, 26.93], [2.72, 4.99, 26.56]], "relaxed_positions_A": [[4.36, 2.77, 7.19], [1.38, 2.78, 7.19], [0.0, 0.24, 7.09], [5.75, 5.44, 7.01], [5.75, 1.93, 7.68], [2.87, 3.68, 8.28], [0.0, 9.44, 8.34], [5.75, 5.78, 8.55], [5.75, 1.92, 9.36], [5.74, 7.51, 8.73], [1.52, 5.1, 9.26], [4.23, 5.1, 9.26], [1.41, 10.14, 9.78], [4.34, 10.14, 9.78], [2.87, 7.79, 9.82], [2.87, 2.27, 9.87], [2.88, 9.35, 10.36], [5.75, 0.58, 10.95], [2.87, 5.9, 10.79], [2.87, 2.47, 11.51], [2.88, 9.43, 12.02], [2.87, 4.08, 11.88], [4.34, 1.71, 12.13], [1.4, 1.71, 12.13], [4.27, 6.75, 12.3], [1.48, 6.75, 12.3], [0.0, 4.41, 12.45], [0.0, 9.78, 12.44], [0.0, 5.99, 12.93], [2.88, 7.93, 13.52], [0.0, 2.56, 13.52], [0.0, 9.87, 14.1], [0.0, 6.09, 14.59], [0.0, 0.72, 14.6], [1.48, 9.09, 14.7], [4.28, 9.09, 14.7], [1.4, 3.44, 14.93], [4.35, 3.44, 14.93], [2.88, 1.08, 15.04], [2.88, 6.44, 15.04], [2.88, 2.67, 15.53], [0.0, 4.61, 16.12], [2.88, 9.97, 16.12], [2.88, 6.54, 16.71], [2.88, 2.77, 17.2], [2.88, 8.13, 17.2], [4.35, 5.77, 17.31], [1.4, 5.77, 17.31], [4.28, 0.12, 17.54], [1.48, 0.12, 17.54], [0.0, 8.49, 17.65], [0.0, 3.12, 17.65], [0.0, 10.08, 18.14], [2.88, 1.28, 18.73], [0.0, 6.65, 18.73], [0.0, 3.22, 19.31], [0.04, 10.21, 19.8], [0.01, 4.8, 19.8], [1.47, 2.44, 19.94], [4.28, 2.44, 19.95], [1.45, 7.46, 20.12], [4.34, 7.48, 20.15], [2.89, 5.06, 20.24], [2.93, 10.51, 20.23], [2.89, 6.64, 20.79], [0.06, 8.67, 21.22], [2.86, 3.33, 21.4], [2.99, 10.61, 21.88], [2.83, 6.58, 22.43], [2.82, 1.44, 22.4], [4.55, 10.0, 22.42], [1.57, 9.72, 22.5], [4.19, 3.98, 23.02], [1.41, 3.92, 22.93], [5.55, 1.78, 24.32], [5.67, 7.19, 22.62], [5.69, 3.46, 23.75], [2.7, 5.26, 24.35], [0.29, 10.64, 23.87], [5.66, 7.35, 24.28], [0.06, 4.27, 25.14], [5.52, 9.01, 24.94], [1.33, 6.75, 24.87], [4.37, 6.47, 24.93], [1.78, 8.67, 48.68], [5.51, 8.67, 48.95], [4.84, 6.88, 48.06], [2.68, 6.88, 47.98], [1.93, 10.46, 45.88], [5.52, 10.46, 45.94], [4.84, 8.67, 44.95], [2.66, 8.67, 44.95], [1.95, 8.68, 42.9], [5.52, 8.68, 42.89], [4.82, 6.89, 41.89], [2.65, 6.89, 41.9], [1.95, 10.46, 39.85], [5.52, 10.46, 39.84], [4.82, 8.67, 38.84], [2.65, 8.68, 38.85], [1.95, 8.68, 36.81], [5.52, 8.68, 36.8], [4.82, 6.89, 35.8], [2.65, 6.89, 35.81], [1.95, 10.46, 33.76], [5.52, 10.46, 33.75], [4.82, 8.67, 32.75], [2.65, 8.68, 32.76], [1.98, 8.65, 30.68], [5.54, 8.69, 30.71], [4.83, 6.89, 29.77], [2.66, 6.85, 29.65], [1.96, 10.47, 27.64], [5.54, 10.56, 27.69], [4.7, 8.73, 26.98], [2.66, 8.7, 26.77], [1.78, 1.52, 48.68], [5.51, 1.52, 48.95], [4.84, 10.46, 48.06], [2.68, 10.46, 47.98], [1.93, 3.31, 45.88], [5.52, 3.31, 45.94], [4.84, 1.52, 44.95], [2.66, 1.52, 44.95], [1.95, 1.52, 42.9], [5.52, 1.52, 42.89], [4.82, 10.46, 41.89], [2.65, 10.47, 41.9], [1.95, 3.31, 39.85], [5.52, 3.31, 39.84], [4.82, 1.52, 38.84], [2.65, 1.52, 38.85], [1.95, 1.52, 36.81], [5.52, 1.52, 36.8], [4.82, 10.46, 35.8], [2.65, 10.47, 35.81], [1.95, 3.31, 33.76], [5.52, 3.31, 33.75], [4.82, 1.52, 32.75], [2.65, 1.52, 32.76], [1.96, 1.53, 30.71], [5.54, 1.53, 30.73], [4.82, 10.49, 29.76], [2.65, 10.48, 29.74], [1.93, 3.23, 27.57], [5.52, 3.3, 27.74], [4.66, 1.57, 26.83], [2.6, 1.48, 26.57], [1.78, 5.1, 48.68], [5.51, 5.09, 48.95], [4.84, 3.31, 48.06], [2.68, 3.31, 47.98], [1.93, 6.89, 45.88], [5.52, 6.88, 45.94], [4.84, 5.1, 44.95], [2.66, 5.1, 44.95], [1.95, 5.1, 42.9], [5.52, 5.1, 42.89], [4.82, 3.31, 41.89], [2.65, 3.31, 41.9], [1.95, 6.89, 39.85], [5.52, 6.89, 39.84], [4.82, 5.1, 38.84], [2.65, 5.1, 38.85], [1.95, 5.1, 36.81], [5.52, 5.1, 36.8], [4.82, 3.31, 35.8], [2.65, 3.31, 35.81], [1.95, 6.89, 33.76], [5.52, 6.89, 33.75], [4.82, 5.1, 32.75], [2.65, 5.1, 32.76], [1.96, 5.09, 30.69], [5.54, 5.09, 30.72], [4.8, 3.31, 29.78], [2.64, 3.31, 29.67], [1.98, 6.87, 27.5], [5.58, 6.91, 27.74], [4.78, 5.14, 26.91], [2.69, 4.96, 26.54]], "largest_force_eV_per_A": 0.071}, "notes_on_the_results": {"warnings": ["InVO₄'s bare levels, and so the dipole, are those of its partly filled plane, and may be far from a real surface's. So may the line-up, where the crystals hardly bond.", "r²SCAN all but closes InN's gap, so its edges are less sure.", "The joined cell has rearranged, moving an atom of O in InVO₄ by 1.5 Å, and another search could end elsewhere."]}, "run_times": ["structure search with the learned potential PET-MAD and D3 (180 atoms): 444 s on 16 vCPUs (AMD EPYC).", "r²SCAN+rVV10 potentials and edges of a bulk crystal in our DFT code, 2 runs (4 to 12 atoms): 4 to 9 s each on 16 vCPUs (AMD EPYC).", "HSE06 band edges of a bulk crystal in our DFT code, 2 runs (4 to 12 atoms): 6 to 11 s each on 16 vCPUs (AMD EPYC, Intel Xeon).", "r²SCAN+rVV10 relaxation of a slab in our DFT code, 3 runs (84 to 180 atoms): 63 to 591 s each on 16 vCPUs (AMD EPYC).", "r²SCAN+rVV10 single point of a slab in our DFT code, 3 runs (84 to 180 atoms): 40 to 170 s each on 16 vCPUs (AMD EPYC)."]}